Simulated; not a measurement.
{"material": "Fd-3m Si(110) on C2/m Al₂O₃(100)", "family": "junctions of semiconductors and insulators", "design": {"substrate": "Al2O3 C2/m", "film": "Si", "fit": 1}, "method": "One abrupt interface between two stoichiometric slabs in vacuum, at 0 K, with the film strained to the substrate. Indices are on the axes of each space group's standard setting. Each crystal was relaxed beforehand in r²SCAN+rVV10 in VASP. The learned potential PET-MAD ranked its faces and endings, and with D3 chose the arrangement, and but for magnetic metals and some other magnets set the film's thinning and inner displacements and each slab's far face, which DFT holds as they are. r²SCAN+rVV10 in our DFT code (PAW, 480 eV, dipole correction) relaxed up to 6 Å on each side of the interface, and the same atoms of each slab alone, for up to three pairs of endings. The values are those of the pair with the highest work of separation less the cost of its two cuts, which is the potential's less what the bare slabs gain in DFT. Band edges are those of the unstrained bulk crystals in HSE06, plus any spin–orbit shift from r²SCAN in VASP, lined up by the atoms' potentials in each slab's middle, and followed to the interface along any field there.", "check_against_measurements": {"summary": "The valence offsets were compared with published measurements on 103 pairs, whatever face was measured, and the conduction offsets on 40, many of them derived from measured gaps. They were 0.91 and 0.93 eV off (root mean square). Half of the valence offsets were within 0.38 eV, but 19 missed by over 1 eV, and the worst by 3.9 eV. Sorted afterwards, those with a face that is said to be made neutral by a partly filled plane, or with a warning of a field, did no better than predicting no change, and those with a gap of over 6 eV were about 1.2 eV off. The work and the dipole are unchecked. About a fifth of the library was added after this comparison: most of its magnets, ordered alloys and semimetals, every crystal of over 24 atoms, and those with Pr, Nd or a noble gas.", "properties": {"valence offset": {"bar": "missed, with a mean error in a change of 0.92 eV, against a bar of 0.35 and 1.76 for predicting no change", "least_change_taken_as_resolved": "0.95 eV"}, "conduction offset": {"bar": "missed, with a mean error in a change of 0.70 eV, against a bar of 0.35 and 1.42 for predicting no change", "least_change_taken_as_resolved": "0.95 eV"}}}, "known_limit": "Our DFT code often warns that a k-mesh, which is shifted off Γ, lacks the crystal's symmetry. For 107 bulk crystals with that warning, the HSE06 gaps were within 0.1 eV of VASP's. Its effect on the slabs is untested.", "warnings": ["Nothing tests how far the two crystals would react in time, or whether this interface could be grown. Other faces, endings or oxygen contents can give very different values."], "substrate": {"formula": "Al2O3", "space_group": "C2/m", "lattice_lengths_A": [11.754, 2.903, 5.61], "face": "(100)", "cells_in_the_ending": 1, "outer_planes_before_relaxing": "AlO₂, Al at 0.9 Å, O₂ at 2.0 Å", "on_the_relaxed_bare_face": "each element's outermost atom lies at a depth of 0.0 Å for O and 0.3 Å for Al", "hse06_gap_eV": 6.64, "r2scan_rvv10_gap_without_spin_orbit_coupling_eV": 5.57, "spin_orbit_coupling_included": false, "bare_ionisation_energy_eV": 7.94, "bare_electron_affinity_eV": 1.3}, "film": {"formula": "Si", "space_group": "Fd-3m", "lattice_lengths_A": [5.431, 5.431, 5.431], "face": "(110)", "cells_in_the_ending": 1, "outer_planes_before_relaxing": "Si₂, Si₂ at 1.9 Å", "note": "The lattice lengths are the unstrained crystal's, and the bare levels the strained film's.", "hse06_gap_eV": 1.12, "r2scan_rvv10_gap_without_spin_orbit_coupling_eV": 0.72, "spin_orbit_coupling_included": false, "bare_ionisation_energy_eV": 5.65, "bare_electron_affinity_eV": 4.54}, "fit": "3 cells of Si(110) on 4 of Al₂O₃(100), with [001] along [001], in 65.1 Å² and 238 atoms; the film is strained by +3.3% and +0.8% in the plane and −1.1% along its normal", "values": {"valence_offset_eV": 3.55, "conduction_offset_eV": -1.97, "work_of_separation_J_per_m2": 0.35, "shortest_distance_across_A": 1.78, "interface_dipole_eV": 1.26, "alignment": "straddling (type I), with the lower conduction edge in Si and the higher valence edge in Si"}, "standard_errors": {}, "definitions": {"valence_offset_eV": "The film's valence edge less the substrate's.", "conduction_offset_eV": "The film's conduction edge less the substrate's.", "work_of_separation_J_per_m2": "The energy to part the interface into two relaxed slabs, with the film still strained.", "shortest_distance_across_A": "The shortest distance between an atom of the substrate and one of the film.", "interface_dipole_eV": "How far joining raises the film's levels against the substrate's, from where a common vacuum level puts them."}, "search": ["the learned potential PET-MAD, with D3's dispersion, relaxed 32 placings, and has a work of separation of 0.44 J/m² for this one", "Al₂O₃ ends, before relaxing and in one cell of its face, in AlO₂, Al at 0.9 Å, O₂ at 2.0 Å", "Si ends, before relaxing and in one cell of its face, in Si₂, Si₂ at 1.9 Å", "the far face of Si, away from the interface, is capped with hydrogen, which the count of atoms includes"], "other_endings": [], "bonding": "shortest distance across 1.78 Å (Si–O, the film's atom first); contacts within 1.17 times their covalent radii and 0.7 Å of both atoms' shortest: Si–O 3.1 per nm² at 1.78 Å, Si–Al 4.6 per nm² at 2.44–2.65 Å", "structure": {"cell_A": [[0.0, 5.61, 0.0], [-11.611, 0.0, 0.0], [0.0, 0.0, 60.48]], "symbols": "O O Al Al O O Al Al O O O O Al Al O O Al Al O O O O Al Al O O Al Al O O O O Al Al O O Al Al O O O O Al Al O O Al Al O O O O Al Al O O Al Al O O O O Al Al O O Al Al O O O O Al Al O O Al Al O O O O Al Al O O Al Al O O O O Al Al O O Al Al O O O O Al Al O O Al Al O O O O Al Al O O Al Al O O O O Al Al O O Al Al O O O O Al Al O O Al Al O O O O Al Al O O Al Al O O O O Al Al O O Al Al O O Si Si Si Si Si Si Si Si Si Si Si Si Si Si Si Si Si Si Si Si Si Si Si Si H H Si Si Si Si Si Si Si Si Si Si Si Si Si Si Si Si Si Si Si Si Si Si Si Si H H Si Si Si Si Si Si Si Si Si Si Si Si Si Si Si Si Si Si Si Si Si Si Si Si H H", "substrate_atoms": 160, "positions_from_the_learned_potential_A": [[-7.26, 1.14, 7.59], [-7.26, 4.31, 7.61], [-8.71, 5.53, 7.85], [-7.26, 2.72, 8.43], [-8.71, 2.7, 9.44], [-8.71, 5.56, 9.67], [-7.26, 5.52, 10.63], [-8.71, 2.8, 11.32], [-7.26, 3.97, 11.42], [-7.26, 1.45, 11.52], [-8.71, 2.64, 13.27], [-5.81, 0.11, 13.4], [-7.26, 1.28, 13.44], [-8.71, 4.16, 14.21], [-7.26, 4.11, 15.19], [-7.26, 1.41, 15.3], [-8.71, 1.36, 16.28], [-7.26, 4.23, 17.05], [-8.71, 5.41, 17.09], [-5.81, 2.88, 17.22], [-7.26, 4.06, 18.97], [-7.26, 1.53, 19.1], [-8.71, 2.71, 19.14], [-7.26, 5.59, 19.91], [-8.71, 5.54, 20.89], [-8.71, 2.83, 21.0], [-7.26, 2.78, 21.98], [-8.71, 0.05, 22.75], [-7.26, 1.23, 22.79], [-7.26, 4.31, 22.92], [-8.67, 5.49, 24.72], [-5.85, 2.96, 24.89], [-7.26, 4.15, 24.87], [-8.68, 1.4, 25.68], [-7.25, 1.31, 26.77], [-7.26, 4.27, 26.94], [-5.71, 4.17, 27.78], [-7.25, 1.75, 28.58], [-5.66, 2.58, 28.53], [-5.42, 5.43, 29.01], [-4.35, 1.14, 7.59], [-4.35, 4.31, 7.61], [-5.81, 5.53, 7.85], [-4.35, 2.72, 8.43], [-5.81, 2.7, 9.44], [-5.8, 5.56, 9.67], [-4.35, 5.52, 10.63], [-5.8, 2.8, 11.32], [-4.35, 3.97, 11.42], [-4.35, 1.45, 11.52], [-5.81, 2.64, 13.27], [-2.9, 0.11, 13.4], [-4.35, 1.28, 13.44], [-5.81, 4.16, 14.21], [-4.35, 4.11, 15.19], [-4.35, 1.41, 15.3], [-5.81, 1.36, 16.28], [-4.35, 4.23, 17.05], [-5.81, 5.41, 17.09], [-2.9, 2.88, 17.22], [-4.35, 4.06, 18.97], [-4.35, 1.53, 19.1], [-5.81, 2.71, 19.14], [-4.35, 5.59, 19.91], [-5.81, 5.54, 20.89], [-5.81, 2.83, 21.0], [-4.35, 2.78, 21.98], [-5.81, 0.05, 22.75], [-4.35, 1.23, 22.79], [-4.35, 4.31, 22.92], [-5.84, 5.49, 24.72], [-2.94, 2.96, 24.76], [-4.37, 4.14, 24.83], [-5.83, 1.4, 25.68], [-4.35, 1.35, 26.6], [-4.36, 4.27, 26.7], [-2.87, 4.27, 27.62], [-4.16, 1.46, 28.47], [-2.82, 2.71, 28.42], [-2.79, 0.21, 28.44], [-1.45, 1.14, 7.59], [-1.45, 4.31, 7.61], [-2.9, 5.53, 7.85], [-1.45, 2.72, 8.43], [-2.9, 2.7, 9.44], [-2.9, 5.56, 9.67], [-1.45, 5.52, 10.63], [-2.9, 2.8, 11.32], [-1.45, 3.97, 11.42], [-1.45, 1.45, 11.52], [-2.9, 2.64, 13.27], [-0.0, 0.11, 13.4], [-1.45, 1.28, 13.44], [-2.9, 4.16, 14.21], [-1.45, 4.11, 15.19], [-1.45, 1.41, 15.3], [-2.9, 1.36, 16.28], [-1.45, 4.23, 17.05], [-2.9, 5.41, 17.09], [-0.0, 2.88, 17.22], [-1.45, 4.06, 18.97], [-1.45, 1.53, 19.1], [-2.9, 2.71, 19.14], [-1.45, 5.59, 19.91], [-2.9, 5.54, 20.89], [-2.9, 2.83, 21.0], [-1.45, 2.78, 21.98], [-2.9, 0.05, 22.75], [-1.45, 1.23, 22.79], [-1.45, 4.31, 22.92], [-2.93, 5.48, 24.65], [-11.57, 2.96, 24.76], [-1.45, 4.12, 24.79], [-2.94, 1.41, 25.54], [-1.45, 1.41, 26.42], [-1.45, 4.26, 26.6], [-0.04, 4.27, 27.62], [-1.45, 1.46, 28.22], [-0.08, 2.71, 28.43], [-0.11, 0.21, 28.44], [-10.16, 1.14, 7.59], [-10.16, 4.31, 7.61], [-11.61, 5.53, 7.85], [-10.16, 2.72, 8.43], [-11.61, 2.7, 9.44], [-11.61, 5.56, 9.67], [-10.16, 5.52, 10.63], [-11.61, 2.8, 11.32], [-10.16, 3.97, 11.42], [-10.16, 1.45, 11.52], [-11.61, 2.64, 13.27], [-8.71, 0.11, 13.4], [-10.16, 1.28, 13.44], [0.0, 4.16, 14.21], [-10.16, 4.11, 15.19], [-10.16, 1.41, 15.3], [0.0, 1.36, 16.28], [-10.16, 4.23, 17.05], [0.0, 5.41, 17.09], [-8.71, 2.88, 17.22], [-10.16, 4.06, 18.97], [-10.16, 1.53, 19.1], [0.0, 2.71, 19.14], [-10.16, 5.59, 19.91], [0.0, 5.54, 20.89], [0.0, 2.83, 21.0], [-10.16, 2.78, 21.98], [0.0, 0.05, 22.75], [-10.16, 1.23, 22.79], [-10.16, 4.31, 22.92], [-11.58, 5.48, 24.65], [-8.67, 2.96, 24.89], [-10.15, 4.14, 24.84], [-11.57, 1.41, 25.54], [-10.16, 1.35, 26.61], [-10.15, 4.27, 26.7], [-8.8, 4.17, 27.78], [-10.35, 1.46, 28.47], [-8.84, 2.58, 28.54], [-9.09, 5.43, 29.02], [-9.19, 4.1, 51.64], [-11.12, 2.76, 51.63], [-11.12, 1.31, 49.78], [-9.19, 5.54, 49.78], [-9.19, 4.12, 47.89], [-11.13, 2.73, 47.89], [-11.13, 1.31, 46.0], [-9.2, 5.53, 46.0], [-9.2, 4.12, 44.1], [-11.13, 2.73, 44.1], [-11.13, 1.31, 42.2], [-9.2, 5.53, 42.2], [-9.2, 4.12, 40.31], [-11.13, 2.73, 40.31], [-11.13, 1.31, 38.41], [-9.2, 5.53, 38.41], [-9.2, 4.12, 36.51], [-11.13, 2.73, 36.51], [-11.1, 1.3, 34.65], [-9.18, 5.52, 34.56], [-9.17, 4.09, 32.63], [-11.08, 2.75, 32.81], [-11.07, 1.28, 31.05], [-9.15, 5.6, 30.78], [-9.19, 4.91, 52.89], [-11.12, 1.95, 52.89], [-1.44, 4.1, 51.64], [-3.38, 2.76, 51.63], [-3.38, 1.31, 49.78], [-1.45, 5.54, 49.78], [-1.45, 4.12, 47.89], [-3.39, 2.73, 47.89], [-3.39, 1.31, 46.0], [-1.45, 5.53, 46.0], [-1.45, 4.12, 44.1], [-3.39, 2.73, 44.1], [-3.39, 1.31, 42.2], [-1.45, 5.53, 42.2], [-1.45, 4.12, 40.31], [-3.39, 2.73, 40.31], [-3.39, 1.31, 38.41], [-1.45, 5.53, 38.41], [-1.45, 4.12, 36.51], [-3.39, 2.73, 36.51], [-3.41, 1.3, 34.65], [-1.45, 5.55, 34.62], [-1.45, 4.01, 32.8], [-3.43, 2.75, 32.81], [-3.43, 1.28, 31.05], [-1.45, 0.2, 31.38], [-1.44, 4.91, 52.89], [-3.38, 1.95, 52.89], [-5.31, 4.1, 51.64], [-7.25, 2.76, 51.63], [-7.25, 1.31, 49.78], [-5.32, 5.54, 49.78], [-5.32, 4.12, 47.89], [-7.26, 2.73, 47.89], [-7.26, 1.31, 46.0], [-5.32, 5.53, 46.0], [-5.32, 4.12, 44.1], [-7.26, 2.73, 44.1], [-7.26, 1.31, 42.2], [-5.32, 5.53, 42.2], [-5.32, 4.12, 40.31], [-7.26, 2.73, 40.31], [-7.26, 1.31, 38.41], [-5.32, 5.53, 38.41], [-5.32, 4.12, 36.51], [-7.26, 2.73, 36.51], [-7.25, 1.31, 34.63], [-5.34, 5.52, 34.56], [-5.34, 4.09, 32.63], [-7.25, 2.74, 32.76], [-7.25, 1.28, 30.97], [-5.35, 5.6, 30.77], [-5.32, 4.91, 52.89], [-7.25, 1.95, 52.89]], "relaxed_positions_A": [[-7.26, 1.14, 7.59], [-7.26, 4.31, 7.61], [-8.71, 5.53, 7.85], [-7.26, 2.72, 8.43], [-8.71, 2.7, 9.44], [-8.71, 5.56, 9.67], [-7.26, 5.52, 10.63], [-8.71, 2.8, 11.32], [-7.26, 3.97, 11.42], [-7.26, 1.45, 11.52], [-8.71, 2.64, 13.27], [-5.81, 0.11, 13.4], [-7.26, 1.28, 13.44], [-8.71, 4.16, 14.21], [-7.26, 4.11, 15.19], [-7.26, 1.41, 15.3], [-8.71, 1.36, 16.28], [-7.26, 4.23, 17.05], [-8.71, 5.41, 17.09], [-5.81, 2.88, 17.22], [-7.26, 4.06, 18.97], [-7.26, 1.53, 19.1], [-8.71, 2.71, 19.14], [-7.26, 5.59, 19.91], [-8.71, 5.54, 20.89], [-8.71, 2.83, 21.0], [-7.26, 2.78, 21.98], [-8.71, 0.05, 22.75], [-7.26, 1.23, 22.79], [-7.26, 4.31, 22.92], [-8.67, 5.5, 24.72], [-5.85, 2.96, 24.89], [-7.26, 4.15, 24.9], [-8.69, 1.4, 25.7], [-7.26, 1.31, 26.77], [-7.26, 4.27, 26.94], [-5.72, 4.16, 27.81], [-7.26, 1.73, 28.61], [-5.67, 2.56, 28.54], [-5.4, 5.39, 29.06], [-4.35, 1.14, 7.59], [-4.35, 4.31, 7.61], [-5.81, 5.53, 7.85], [-4.35, 2.72, 8.43], [-5.81, 2.7, 9.44], [-5.8, 5.56, 9.67], [-4.35, 5.52, 10.63], [-5.8, 2.8, 11.32], [-4.35, 3.97, 11.42], [-4.35, 1.45, 11.52], [-5.81, 2.64, 13.27], [-2.9, 0.11, 13.4], [-4.35, 1.28, 13.44], [-5.81, 4.16, 14.21], [-4.35, 4.11, 15.19], [-4.35, 1.41, 15.3], [-5.81, 1.36, 16.28], [-4.35, 4.23, 17.05], [-5.81, 5.41, 17.09], [-2.9, 2.88, 17.22], [-4.35, 4.06, 18.97], [-4.35, 1.53, 19.1], [-5.81, 2.71, 19.14], [-4.35, 5.59, 19.91], [-5.81, 5.54, 20.89], [-5.81, 2.83, 21.0], [-4.35, 2.78, 21.98], [-5.81, 0.05, 22.75], [-4.35, 1.23, 22.79], [-4.35, 4.31, 22.92], [-5.84, 5.5, 24.72], [-2.94, 2.96, 24.75], [-4.37, 4.14, 24.85], [-5.83, 1.4, 25.7], [-4.35, 1.35, 26.61], [-4.37, 4.27, 26.7], [-2.87, 4.29, 27.62], [-4.15, 1.47, 28.49], [-2.82, 2.73, 28.4], [-2.79, 0.22, 28.44], [-1.45, 1.14, 7.59], [-1.45, 4.31, 7.61], [-2.9, 5.53, 7.85], [-1.45, 2.72, 8.43], [-2.9, 2.7, 9.44], [-2.9, 5.56, 9.67], [-1.45, 5.52, 10.63], [-2.9, 2.8, 11.32], [-1.45, 3.97, 11.42], [-1.45, 1.45, 11.52], [-2.9, 2.64, 13.27], [0.0, 0.11, 13.4], [-1.45, 1.28, 13.44], [-2.9, 4.16, 14.21], [-1.45, 4.11, 15.19], [-1.45, 1.41, 15.3], [-2.9, 1.36, 16.28], [-1.45, 4.23, 17.05], [-2.9, 5.41, 17.09], [0.0, 2.88, 17.22], [-1.45, 4.06, 18.97], [-1.45, 1.53, 19.1], [-2.9, 2.71, 19.14], [-1.45, 5.59, 19.91], [-2.9, 5.54, 20.89], [-2.9, 2.83, 21.0], [-1.45, 2.78, 21.98], [-2.9, 0.05, 22.75], [-1.45, 1.23, 22.79], [-1.45, 4.31, 22.92], [-2.93, 5.48, 24.65], [-11.57, 2.96, 24.75], [-1.45, 4.11, 24.8], [-2.94, 1.41, 25.55], [-1.45, 1.42, 26.42], [-1.45, 4.28, 26.6], [-0.03, 4.29, 27.62], [-1.45, 1.49, 28.22], [-0.09, 2.73, 28.4], [-0.12, 0.22, 28.44], [-10.16, 1.14, 7.59], [-10.16, 4.31, 7.61], [-11.61, 5.53, 7.85], [-10.16, 2.72, 8.43], [-11.61, 2.7, 9.44], [-11.61, 5.56, 9.67], [-10.16, 5.52, 10.63], [-11.61, 2.8, 11.32], [-10.16, 3.97, 11.42], [-10.16, 1.45, 11.52], [-11.61, 2.64, 13.27], [-8.71, 0.11, 13.4], [-10.16, 1.28, 13.44], [0.0, 4.16, 14.21], [-10.16, 4.11, 15.19], [-10.16, 1.41, 15.3], [0.0, 1.36, 16.28], [-10.16, 4.23, 17.05], [0.0, 5.41, 17.09], [-8.71, 2.88, 17.22], [-10.16, 4.06, 18.97], [-10.16, 1.53, 19.1], [0.0, 2.71, 19.14], [-10.16, 5.59, 19.91], [0.0, 5.54, 20.89], [0.0, 2.83, 21.0], [-10.16, 2.78, 21.98], [0.0, 0.05, 22.75], [-10.16, 1.23, 22.79], [-10.16, 4.31, 22.92], [-11.58, 5.48, 24.65], [-8.67, 2.96, 24.89], [-10.14, 4.14, 24.85], [-11.57, 1.41, 25.55], [-10.16, 1.35, 26.61], [-10.14, 4.27, 26.7], [-8.8, 4.16, 27.81], [-10.37, 1.47, 28.49], [-8.84, 2.56, 28.54], [-9.11, 5.39, 29.06], [-9.18, 4.06, 51.65], [-11.12, 2.71, 51.64], [-11.12, 1.26, 49.79], [-9.18, 5.5, 49.79], [-9.19, 4.07, 47.91], [-11.12, 2.69, 47.9], [-11.12, 1.27, 46.01], [-9.19, 5.49, 46.01], [-9.19, 4.07, 44.11], [-11.12, 2.68, 44.11], [-11.12, 1.27, 42.22], [-9.19, 5.49, 42.22], [-9.19, 4.07, 40.32], [-11.12, 2.68, 40.32], [-11.12, 1.27, 38.42], [-9.19, 5.49, 38.42], [-9.19, 4.07, 36.52], [-11.12, 2.68, 36.52], [-11.1, 1.25, 34.66], [-9.17, 5.47, 34.58], [-9.16, 4.04, 32.64], [-11.07, 2.7, 32.83], [-11.06, 1.27, 31.03], [-9.16, 5.55, 30.83], [-9.18, 4.86, 52.9], [-11.11, 1.9, 52.9], [-1.44, 4.06, 51.65], [-3.38, 2.71, 51.64], [-3.38, 1.26, 49.79], [-1.44, 5.5, 49.79], [-1.44, 4.07, 47.91], [-3.38, 2.69, 47.9], [-3.38, 1.27, 46.01], [-1.45, 5.49, 46.01], [-1.45, 4.07, 44.11], [-3.38, 2.68, 44.11], [-3.38, 1.27, 42.22], [-1.45, 5.49, 42.22], [-1.45, 4.07, 40.32], [-3.38, 2.68, 40.32], [-3.38, 1.27, 38.42], [-1.45, 5.49, 38.42], [-1.45, 4.07, 36.52], [-3.38, 2.68, 36.52], [-3.41, 1.25, 34.66], [-1.45, 5.52, 34.6], [-1.45, 3.95, 32.75], [-3.44, 2.7, 32.83], [-3.45, 1.27, 31.03], [-1.45, 0.18, 31.4], [-1.44, 4.86, 52.9], [-3.37, 1.9, 52.9], [-5.31, 4.06, 51.65], [-7.25, 2.71, 51.64], [-7.25, 1.26, 49.79], [-5.31, 5.5, 49.79], [-5.31, 4.07, 47.91], [-7.25, 2.69, 47.9], [-7.25, 1.27, 46.01], [-5.32, 5.49, 46.01], [-5.32, 4.07, 44.11], [-7.25, 2.68, 44.11], [-7.25, 1.27, 42.22], [-5.32, 5.49, 42.22], [-5.32, 4.07, 40.32], [-7.25, 2.68, 40.32], [-7.25, 1.27, 38.42], [-5.32, 5.49, 38.42], [-5.32, 4.07, 36.52], [-7.25, 2.68, 36.52], [-7.25, 1.26, 34.65], [-5.33, 5.47, 34.58], [-5.35, 4.04, 32.64], [-7.25, 2.68, 32.79], [-7.26, 1.22, 31.0], [-5.35, 5.55, 30.83], [-5.31, 4.86, 52.9], [-7.24, 1.9, 52.9]], "largest_force_eV_per_A": 0.076}, "run_times": ["structure search with the learned potential PET-MAD and D3 (238 atoms): 607 s on 16 vCPUs (AMD EPYC).", "r²SCAN+rVV10 potentials and edges of a bulk crystal in our DFT code, 2 runs (2 to 10 atoms): 5 s each on 16 vCPUs (Intel Xeon).", "HSE06 band edges of a bulk crystal in our DFT code, 2 runs (2 to 10 atoms): 6 to 27 s each on 16 vCPUs (Intel Xeon).", "r²SCAN+rVV10 relaxation of a slab in our DFT code, 3 runs (78 to 238 atoms): 91 to 1,738 s each on 16 vCPUs (AMD EPYC, Intel Xeon).", "r²SCAN+rVV10 single point of a slab in our DFT code, 3 runs (78 to 238 atoms): 26 to 187 s each on 16 vCPUs (AMD EPYC, Intel Xeon)."]}